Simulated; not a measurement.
{"formula": "Rb3YAs2S8", "space_group": "P2_1", "property": "Bader charges", "method": {"name": "r²SCAN+rVV10, with Bader's analysis of the density", "program": "our DFT code", "known_error": "In our tests on over 100 crystals, our DFT code's and VASP's mean charges of an element differed by 0.01 e in the median, and by about 0.3 e at most, in perchlorates, where our DFT code's match a calculation with all the electrons."}, "notes": ["Sites are numbered by element in the order of the structure's list, and are given only where an element's atoms differ by 0.05 e or more.", "A Bader charge is not an oxidation state: in a salt it's usually smaller, and in an alloy it also counts how the atoms share the space.", "Our own script averages the atoms' charges, and gives any maximum of the density on a bond between two like atoms of a non-metal or metalloid to those atoms.", "The remaining notes are on the crystal's structure and ground state.", "The gap in r²SCAN+rVV10 is typically 20 to 30% too narrow, by our tests."], "structure": {"cell": {"a": 9.351, "b": 6.804, "c": 12.065, "beta": 90.52}, "sites": [["Rb", "2a", 0.0898, 0, 0.1573], ["Rb", "2a", 0.1229, 0.4984, 0.3911], ["Rb", "2a", 0.3584, 0.5006, 0.9319], ["Y", "2a", 0.3901, 0.0176, 0.6392], ["As", "2a", 0.1466, -0.0011, 0.8341], ["As", "2a", 0.4059, 0.9822, 0.3476], ["S", "2a", 0.0662, 0.4932, 0.1034], ["S", "2a", 0.1786, 0.2543, 0.7261], ["S", "2a", 0.1829, 0.7567, 0.7176], ["S", "2a", 0.2143, 0.992, 0.4489], ["S", "2a", 0.3161, -0.0022, 0.9547], ["S", "2a", 0.4013, 0.7298, 0.2395], ["S", "2a", 0.4203, 0.2503, 0.2531], ["S", "2a", 0.4224, 0.4186, 0.5338]], "relaxed_in": "r²SCAN+rVV10", "starting_structure": "a guess, made by putting other elements into another crystal's structure, and relaxing or resizing it with learned potentials"}, "values": {"mean_charges_e": {"Rb": 0.84, "Y": 2.05, "As": 1.19, "S": -0.87}, "charges_of_unlike_sites_e": {"S1": -0.85, "S2": -0.9, "S3": -0.89, "S4": -0.89, "S5": -0.86, "S6": -0.84, "S7": -0.82, "S8": -0.89}, "mean_basin_volumes_Å3": {"Rb": 28.0, "Y": 14.8, "As": 13.8, "S": 32.1}}, "ground_state": {"method": "r²SCAN+rVV10", "program": "our DFT code", "energy_above_hull_meV_per_atom": 0, "magnetic_order": "none"}, "run_times": {"this_property": ["Our DFT code, r²SCAN+rVV10 single point with Bader charges (28 atoms, 48 k-points): 43 s on 16 vCPUs (Intel Xeon)."]}}